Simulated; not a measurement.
{"property": "local vibrational modes of a defect", "host": "monoclinic HfO₂", "formula": "HfO2", "defect": "C on a site of O paired with S on a site of O", "symbol": "C_O–S_O", "charge": "+1", "space_group_of_the_host": "P2_1/c", "series": ["Local modes of C on a site of O paired with another defect, in monoclinic HfO₂", "Local modes of C_O–S_O in monoclinic HfO₂, by charge", "Local modes of C_O–S_O(+1) across hosts"], "method": "Every value is calculated by DFT, and not measured, in the plane-wave PAW program VASP 6.6.1, and is in the meta-GGA r²SCAN unless it's under another method's name. The cell has 96 sites, on the lattice of r²SCAN in our DFT code, with one mean-value k-point, a cutoff of 500 eV and the PAW files C_GW_new, Hf_sv_GW, O_GW_new and S_GW. Its charge has a uniform background, and its forces no correction for that. Each run began with a rough one in PBEsol, from neutral atoms, whose mismatch in charge can set off a BRMIX warning there. The form and spin that it starts from were the lowest at this charge in HSE06, in a search of many sites, shapes and spins in our DFT code, on an earlier build, in which this charge is stable for some Fermi levels. That leaves out states whose carrier spreads into the host's bands. Such a search misses a lower form in about 4% of cases. r²SCAN relaxed that start, and moved each light atom (S#2 and C#1) by ±0.02 Å along three axes. The other force constants began as the perfect supercell's in r²SCAN, with guessed springs for new bonds. Those that a local mode needs were then calculated, by further moves along it, until at least 95% of it lay along calculated moves. That analysis is by our own code. To compare methods, the screened hybrid HSE06 and the GGAs PBEsol and RPBE were each set to relax the defect in that cell, and to move it there along the highest of those modes, up to three (only the highest of a degenerate set), allowing for a small change in their shape. All keep that one lattice. Each method's own would change its values. There is no dispersion term, spin–orbit coupling, temperature or zero-point expansion of the lattice.", "lab_check": "For modes of heavier atoms, r²SCAN passed a check against 45 measured lines in semiconductors, with none in an oxide. It found no mode for one. Its harmonic values of the rest were 2.0% off on average and 9% at worst, and its changes between defects in one host were 8% off, with the right sign in 269 of the 270 that were over 3%. HSE06 was about 2% off, and PBEsol and RPBE 3 to 4% too low. Over both H and heavier atoms, 45 isotope shifts were 4.6% off. Most of the measured lines were read in abstracts, reviews and tables, and no mode in a gap of the host's bands was among them.", "known_error": "In 95 defects in oxides, nitrides and other crystals with wide gaps, a cell of about twice this size changed local modes by 0.5% on average and 2.6% at most, but for one that relaxed otherwise. A 2×2×2 k-mesh changed those of about 120 defects by 0.2% on average and 3% at most. Harder PAW files at 950 eV changed 115 defects' modes by 0.5% on average and 7% at most. Moving every atom changed three defects' by at most 0.2%. A mode near a band's edge can count as local in one cell and not in another, and one can be missed if it's weakly localised, above all in a gap, or if it lies mostly on a displaced neighbour. Under 1,000 cm⁻¹ HSE06's values, which come from its forces, are now and then rough. ", "definitions": "A local mode here lies outside the perfect crystal's phonon bands (over 1% above their top, or in a gap and 2.5% clear of them), and has at least 30% of its kinetic energy on the light atoms and their neighbours. The defect's other atoms may have modes of their own, which are given apart, and only where they were calculated and lie over 2% above the bands. The point group is that of the atoms within about 3 Å of the defect, to 0.05 Å. Modes that it makes degenerate are given as one, at their mean, since the cell's shape and its k-points can split them, and can lower the point group too. Wavenumbers are harmonic unless they're called anharmonic, and are for each element's commonest isotope. Whether a mode shows in infrared absorption or Raman scattering isn't calculated. A light atom's force constants and own wavenumbers are with every other atom held, along its three principal axes, and aren't lines of a spectrum. Its quartiles are those of the wavenumbers among which its kinetic energy along that axis is shared once all atoms move. Inside the host's bands these are rough, since they rest mostly on the perfect crystal's force constants, and are no sharp lines. A small v is a vacancy.", "notes": ["In its shape's description a list of an atom's neighbours stops at twelve, so more can lie within its range of lengths."], "structure_in_r²SCAN": {"shape": "One C lies 0.33 Å from a 3-fold site of O, with 1 S at 1.73 Å, 3 Hf at 2.20 to 2.37 Å and 5 O at 2.73 to 2.83 Å. One S lies 0.97 Å from a 3-fold site of O, with 1 C at 1.73 Å, 4 Hf at 2.42 to 3.07 Å and 7 O at 2.69 to 3.09 Å. Those two atoms are 1.73 Å apart.", "point_group": "C1", "atoms_Å": {"C#1": "0.000 0.000 0.000", "S#2": "-0.631 1.586 -0.257", "Hf#3": "1.730 1.220 -0.612", "Hf#4": "-1.714 -1.452 -0.161", "Hf#5": "0.869 -0.923 2.003", "Hf#6": "-1.732 3.936 -0.047", "Hf#7": "-1.137 1.571 -2.840", "O#8": "-2.306 -0.004 -1.639", "O#9": "0.690 0.663 -2.556", "O#10": "2.542 0.155 1.023", "O#11": "-2.603 2.793 -1.758", "O#12": "-0.985 3.340 1.913", "O#13": "-2.738 0.161 1.046", "Hf#14": "-2.061 1.662 2.460"}, "largest_force_left_eV/Å": 0.006}, "electrons_in_r²SCAN": {"net_spin_μB": 1, "moments_in_the_atoms'_spheres_μB": {"C#1": 0.37, "S#2": 0.06, "Hf#5": 0.07, "Hf#7": 0.05}, "least_gap_within_one_spin_at_the_k_point_eV": 1.64, "energies_of_other_net_spins_above_it_unrelaxed_eV": {"3 μB": 2.87}}, "top_of_the_host's_phonon_bands_in_r²SCAN": "820 cm⁻¹, from the force constants of a perfect cell of 144 sites. Those lack the long-range field of the longest longitudinal optical waves, which may lie higher, or in a gap. Without that field a gap among the optical bands can also close, and a mode in it then isn't listed.", "local_modes": [{"r²SCAN_wavenumber_cm⁻¹": 848, "degeneracy": 1, "lies": "3% above the host's phonon bands, but so near them that the longest longitudinal optical waves, which the cell lacks, may reach it", "motion": "It's shared by C#1 and S#2.", "shares_of_its_kinetic_energy": {"C#1": 0.76, "S#2": 0.19}, "moves_for_a_longest_of_1": {"C#1": "0.07 -0.94 0.33", "S#2": "-0.14 0.27 -0.03", "O#10": "-0.03 -0.05 0.02"}, "changes_of_bonds_with_those_moves": {"C#1–S#2": 1.24, "S#2–Hf#3": 0.18, "S#2–Hf#6": -0.3, "S#2–O#11": -0.26, "S#2–O#9": 0.15, "S#2–O#12": -0.18, "C#1–Hf#3": 0.57, "C#1–Hf#4": -0.54, "C#1–Hf#5": -0.68, "C#1–O#9": 0.56, "C#1–O#10": -0.16}, "isotopes_in_r²SCAN": [{"change": "³⁴S in place of ³²S at S#2", "wavenumber_cm⁻¹": 844, "shift_cm⁻¹": -4.7}, {"change": "¹³C in place of ¹²C at C#1", "no_value": "It then mixes with other modes, or no longer counts as local."}], "by_method_cm⁻¹": {"r²SCAN": 848, "HSE06": 866, "PBEsol": 861, "RPBE": 841, "r²SCAN with harder PAW files at 950 eV": 847}, "methods'_range_as_%_of_their_mean": 2.9}], "light_atoms_in_r²SCAN": [{"atom": "S#2", "neighbours_Å": {"C#1": 1.726, "Hf#3": 2.416, "Hf#6": 2.603, "Hf#7": 2.632, "O#8": 2.691, "O#11": 2.756, "O#9": 2.808, "O#12": 2.812, "O#13": 2.858, "Hf#14": 3.071}, "principal_axes": [{"axis": "-0.59 0.80 0.03", "force_constant_eV/Å²": 29.3, "own_wavenumber_cm⁻¹": 499, "quartiles_cm⁻¹": [250, 380, 560]}, {"axis": "0.79 0.59 -0.16", "force_constant_eV/Å²": 10.8, "own_wavenumber_cm⁻¹": 302, "quartiles_cm⁻¹": [210, 280, 340]}, {"axis": "0.15 0.08 0.99", "force_constant_eV/Å²": 7.87, "own_wavenumber_cm⁻¹": 259, "quartiles_cm⁻¹": [180, 220, 280]}]}, {"atom": "C#1", "neighbours_Å": {"S#2": 1.726, "Hf#3": 2.204, "Hf#4": 2.252, "Hf#5": 2.37, "O#9": 2.729, "O#10": 2.744}, "principal_axes": [{"axis": "-0.02 -0.94 0.35", "force_constant_eV/Å²": 26.0, "own_wavenumber_cm⁻¹": 767, "quartiles_cm⁻¹": [850, 850, 850]}, {"axis": "0.98 0.05 0.19", "force_constant_eV/Å²": 17.3, "own_wavenumber_cm⁻¹": 626, "quartiles_cm⁻¹": [580, 670, 670]}, {"axis": "-0.20 0.35 0.92", "force_constant_eV/Å²": 6.63, "own_wavenumber_cm⁻¹": 388, "quartiles_cm⁻¹": [310, 390, 440]}]}], "bonds_by_method_Å": {"C#1–S#2": {"r²SCAN": 1.726, "HSE06": 1.719, "PBEsol": 1.716, "RPBE": 1.731, "r²SCAN with harder PAW files at 950 eV": 1.723}}, "host_crystal": {"primitive_cell_Å": ["5.1136 0.0000 -0.0068", "0.0000 5.1816 0.0000", "-0.8647 0.0000 5.2237"], "supercell_matrices": {"96 sites": [[0, 0, -2], [2, 0, 1], [-1, -2, 0]]}}, "run_times": ["r²SCAN relaxation, force constants and local modes, in VASP, in the small cell (96 atoms): 3,400 s on 32 vCPUs (AMD EPYC).", "HSE06 relaxation and displacements, in VASP, in the small cell (96 atoms): 5,884 s on 32 vCPUs (AMD EPYC).", "PBEsol relaxation and displacements, in VASP, in the small cell (96 atoms): 749 s on 32 vCPUs (Intel Xeon).", "RPBE relaxation and displacements, in VASP, in the small cell (96 atoms): 964 s on 32 vCPUs (AMD EPYC).", "r²SCAN relaxation and displacements, in VASP, in the small cell, with harder PAW files at 950 eV (96 atoms): 3,688 s on 32 vCPUs (Intel Xeon).", "r²SCAN single point at another spin, in VASP, in the small cell (96 atoms): 283 s on 32 vCPUs (AMD EPYC)."]}